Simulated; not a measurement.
{"property": "ideal tensile strength", "host": "CdSe", "host_structure": "wurtzite", "load": "tension along [2 -1 -1 0]", "series": ["Ideal strengths of wurtzite CdSe", "The ideal strength of wurtzite crystals in tension along [2 -1 -1 0]"], "definition": "The crystal is stretched along [2 -1 -1 0], which is z, with its atoms and the other five stresses relaxed. The x axis is along [0 0 0 1]. The ideal strength is the first peak of the true stress against the engineering strain, along a path that keeps the cell's periodicity and the symmetry that the load leaves. It is an upper bound for a crystal with no defects, and real ones usually fail far below it.", "method": "r²SCAN, PBEsol and RPBE each relaxed the crystal and followed its own path, in VASP 6.6.1 (a patched build), in a cell of 4 atoms with 1,152 k-points and Gaussian smearing of 0.1 eV. All values are from plane waves to 600 eV and the PAW datasets Cd_GW and Se_GW. Stresses were corrected for the basis's Pulay stress. An optimiser of ours relaxed whatever the load's symmetry leaves free, until what was left should change the stress by about 1% or 0.02 GPa, though a point, even the peak, can be some 6% high where the crystal is about to give way. The highest point was then nudged, within that symmetry, and relaxed again more tightly. A fall of under 2% or 0.03 GPa isn't counted as a peak. The peak is the highest calculated point, so its strain can be off by half a step, and its stress can be about 2% low. HSE06 is a single point at r²SCAN's peak, on 81 k-points. Its stress is the slope of its energy along that path, with r²SCAN's change to the finer mesh added, so it only estimates its own peak. The runs had no spin. r²SCAN's path was tested near its highest stress, and further back if it was unstable there. The test took the phonons by finite displacements (Phonopy), at the 8 wavevectors of a supercell of 32 atoms with 32 k-points, and long waves in every direction from the elastic constants under that stress. It misses instabilities at other wavevectors, and any that has healed by that strain. Wavevectors are in the conventional cell's reciprocal vectors. Gaps are those on the k-mesh. There is no spin–orbit coupling, zero-point motion or temperature.", "known_errors": "On the cases calculated so far, the main method missed its check against published measurements, most of them taken from abstracts or at second hand: the limit in tension should be at least the strength of the best whiskers, nanowires and sheets, and was 2.4 times that at the median of 31 axes. But it was over 10% below in 5, mostly fcc metals along [1 1 0], whose measurements are themselves doubtful. Over all, the order was right in 84% of the pairs whose measurements differ by over 30%. In a sample of cases, a finer k-mesh with less smearing moved most peaks by under 1%, but several metals' by up to 7%. Where a curve pauses, the mesh can also decide whether that pause counts as the first peak, and so change the value severalfold. Single points in a second code, our DFT code, on the same structures gave most peak stresses within 2%, and all over 1 GPa within 6%. Where PBEsol's peak was estimated in the same way as HSE06's, as a test, it missed that functional's own by 1% at the median, but by over 10% in a few cases.", "peak_stress_GPa": {"r2SCAN": 5.16, "PBEsol": 5.08, "RPBE": 5.08, "HSE06": 6.46}, "agreement": "The methods span 1.38 GPa, or 25% of their mean size.", "strain_at_the_peak_percent": {"r2SCAN": 22.0, "PBEsol": 20.0, "RPBE": 25.0}, "how_the_path_ends": {"r2SCAN, PBEsol and RPBE": "The stress passes through a smooth peak."}, "earlier_instability": "In r²SCAN no tested phonon or long wave is clearly unstable at a strain of 20.0%, where the stress is 99% of its highest.", "peak_stress_over_modulus_under_this_load_r2SCAN": 0.121, "unstrained_crystal": {"space_group": "P6_3mc (186)", "conventional_cell_to_which_the_indices_refer": {"r2SCAN": {"a_ang": 4.337, "c_ang": 7.075, "gamma": 120.0}, "PBEsol": {"a_ang": 4.302, "c_ang": 7.023, "gamma": 120.0}, "RPBE": {"a_ang": 4.446, "c_ang": 7.255, "gamma": 120.0}}, "modulus_under_this_load_from_the_elastic_constants_r2SCAN_GPa": 43, "the_same_from_a_parabola_through_the_path's_first_three_points_r2SCAN_GPa": 42, "structure_r2SCAN": {"cell_ang": [[0.0, 0.0, 4.337], [0.0, -3.756, -2.169], [7.075, 0.0, 0.0]], "atoms_ang": ["Cd 0.004 -2.504 0.000", "Cd 3.541 -1.252 2.169", "Se 2.663 -2.504 0.000", "Se 6.201 -1.252 2.169"]}}, "path_r2SCAN": {"columns": ["strain_percent", "stress_GPa", "energy_meV_per_atom", "volume_change_percent", "strain_along_x_percent", "strain_along_y_percent", "the_Cd–Se_bond_that_stretches_most_ang", "gap_eV"], "rows": ["0.0 | 0.0 | 0.0 | 0.0 | 0.0 | 0.0 | 2.654 | 1.09", "1.0 | 0.42 | 0.4 | 0.3 | -0.2 | -0.5 | 2.658 | 1.07", "2.5 | 1.03 | 2.3 | 0.6 | -0.6 | -1.2 | 2.665 | 1.03", "5.0 | 1.95 | 8.8 | 1.0 | -1.3 | -2.6 | 2.679 | 0.98", "7.5 | 2.76 | 18.9 | 1.1 | -1.9 | -4.1 | 2.695 | 0.94", "10.0 | 3.47 | 32.0 | 1.0 | -2.7 | -5.6 | 2.714 | 0.92", "12.5 | 4.08 | 47.3 | 0.6 | -3.6 | -7.2 | 2.735 | 0.92", "15.0 | 4.55 | 64.3 | -0.1 | -4.5 | -9.0 | 2.757 | 0.93", "17.5 | 4.89 | 82.3 | -1.1 | -5.5 | -10.9 | 2.779 | 0.95", "20.0 | 5.1 | 100.8 | -2.5 | -6.6 | -13.0 | 2.801 | 0.96", "21.4 | 5.14 | 111.2 | -3.5 | -7.1 | -14.5 | 2.812 | 0.95", "22.0 | 5.16 | 115.9 | -4.0 | -7.4 | -15.1 | 2.818 | 0.96", "22.5 | 5.11 | 119.1 | -4.4 | -7.5 | -15.7 | 2.82 | 0.95", "23.1 | 4.97 | 123.5 | -5.2 | -7.6 | -16.7 | 2.822 | 0.94"]}, "tests_of_stability_r2SCAN": {"columns": ["strain_percent", "lowest_phonon", "stiffness_of_the_softest_long_wave_GPa"], "rows": ["20.0 | 0.71 THz at q = (0.5, 0, 0) | 2.8"]}, "path_PBEsol_strain_percent_and_stress_GPa": "0.0 0.0; 1.0 0.42; 2.5 1.05; 5.0 1.99; 7.5 2.82; 10.0 3.56; 12.5 4.18; 15.0 4.63; 17.5 4.94; 20.0 5.08; 22.5 4.96", "path_RPBE_strain_percent_and_stress_GPa": "0.0 0.0; 1.0 0.4; 2.5 0.97; 5.0 1.86; 7.5 2.63; 10.0 3.29; 12.5 3.84; 15.0 4.28; 17.5 4.61; 20.0 4.84; 22.5 4.99; 25.0 5.08; 27.5 5.07; 30.0 4.97", "at_the_highest_stress_r2SCAN": {"space_group": "Cmc2_1 (36)", "stresses_xx_yy_zz_yz_xz_xy_GPa_tension_positive": [0.0, -0.02, 5.16, 0.0, 0.0, 0.0], "bonds_in_the_cell_with_their_lengths_unstrained_and_here_ang": ["4 Cd–Se: 2.65 to 2.82", "2 Cd–Se: 2.65 to 2.65", "2 Cd–Se: 2.66 to 2.64"], "structure": {"cell_ang": [[0.0, 0.0, 5.294], [0.0, -3.191, -2.647], [6.554, 0.0, 0.0]], "atoms_ang": ["Cd -0.043 -2.239 0.000", "Cd 3.234 -0.952 2.647", "Se 2.513 -1.596 0.000", "Se 5.790 -1.595 2.647"]}}, "gaps_there_on_HSE06's_mesh_eV": {"HSE06": 1.3, "r2SCAN": 0.96}, "run_times": ["r²SCAN relaxation of the crystal, in VASP (4 atoms): 468 s on 16 vCPUs (AMD EPYC).", "r²SCAN relaxations along the path, in VASP, 3 runs (4 atoms): 804 to 1,438 s each on 16 vCPUs (AMD EPYC).", "HSE06 single point at the peak, in VASP (4 atoms): 404 s on 32 vCPUs (AMD EPYC).", "r²SCAN single point at the peak, in VASP (4 atoms): 27 s on 16 vCPUs (AMD EPYC).", "r²SCAN phonons and stiffness of the unstrained crystal, in VASP (32 atoms): 1,950 s on 32 vCPUs (Intel Xeon).", "r²SCAN phonons and stiffness of the strained crystal, in VASP (32 atoms): 3,676 s on 32 vCPUs (AMD EPYC).", "PBEsol relaxation of the crystal, in VASP (4 atoms): 49 s on 16 vCPUs (AMD EPYC).", "PBEsol relaxations along the path, in VASP (4 atoms): 742 s on 16 vCPUs (AMD EPYC).", "RPBE relaxation of the crystal, in VASP (4 atoms): 102 s on 16 vCPUs (Intel Xeon).", "RPBE relaxations along the path, in VASP (4 atoms): 914 s on 16 vCPUs (AMD EPYC)."]}